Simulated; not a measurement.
{"formula": "Ba2Pd4Al3", "space_group": "Cmce", "property": "plasma frequency and Fermi velocity", "method": {"name": "r²SCAN", "program": "The DFT code and BoltzTraP2 26.3.1", "known_error": "In our tests on 28 metals, its plasma frequencies missed the measured ones by 13% in the median and were mostly too high, most of all in the magnets Fe and FeSn, at 1.7 and 2.6 times the measured."}, "notes": ["BoltzTraP2 interpolated the bands from 1734 irreducible k-points. The sums over the Fermi surface are at 300 K, without spin–orbit coupling. The plasma frequency is Drude's, unscreened. All electrons are taken to have one mean free path λ, which isn't calculated. Correlations that make electrons heavier are left out."], "values": {"plasma_frequency_eV": 3.07, "rms_fermi_velocity_1e5_m_per_s": 4.11, "resistivity_times_mean_free_path_1e-16_ohm_m2": 23.2, "lowest_plasma_frequency_eV": 2.59, "highest_plasma_frequency_eV": 3.45, "resistivity_times_mean_free_path_along_best_axis_1e-16_ohm_m2": 19.0, "resistivity_times_mean_free_path_along_worst_axis_1e-16_ohm_m2": 32.4}, "structure": {"cell": {"a": 5.814, "b": 17.03, "c": 7.595}, "sites": [["Ba", "8f", 0, 0.1065, 0.4102], ["Pd", "8e", 0.25, 0.4304, 0.25], ["Pd", "8f", 0, 0.194, 0.0161], ["Al", "4a", 0, 0, 0], ["Al", "8e", 0.25, 0.2756, 0.25]], "relaxed_in": "r²SCAN", "starting_structure": "a guess, made by putting other elements into a known structure and scaling its cell"}, "ground_state": {"method": "r²SCAN", "program": "dft", "energy_above_hull_meV_per_atom": 142, "magnetic_order": "none"}, "notes_on_the_results": {"notes": ["The plasma frequency is 3.45 eV along c, 3.12 along a and 2.59 along b, with a root mean square of 3.07. On their own k-mesh, these sums have 0.45 states per eV and atom at the Fermi level.", "The resistivity times λ is 19.0 × 10⁻¹⁶ Ω m² along c, 21.8 along a and 32.4 along b, with a harmonic mean of 23.2."]}, "run_times": {"this_property": ["r²SCAN single point with band energies, 11 runs (18 atoms, 144 k-points): from 20 s (bands at 45 k-points) to 74 s (bands at 678 k-points) on 16 vCPUs (Intel Xeon), summing to 9.4 min.", "BoltzTraP2, band interpolation and Boltzmann transport, 5 runs (18 atoms, 8 bands): from 3 s (45 irreducible k-points) to 17 s (1,734 irreducible k-points) on 4 vCPUs (AMD EPYC), summing to 32 s.", "Together these used 2.6 vCPU-hours."]}}